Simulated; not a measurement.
{"formula": "Sr2MnPt7P3", "space_group": "I-4m2", "property": "magnetic ground state among collinear orders", "method": {"name": "r²SCAN", "program": "dft", "known_error": "On metals of V to Ni other than oxides and halides in our tests, it told rightly whether a magnet has a net moment or is an antiferromagnet in 82 of 96, made strong magnets' net moments 14% too large on average, and gave moments to 13 of 22 that have no magnetic order. Its competing phases and elements may have used any of our builds. Put on one zero, their energies agreed within 0.13 meV per atom in nine of ten, but about one magnetic run in fifty ended in another state."}, "notes": ["The moments are spins alone, and a site's is that within a sphere whose radius is about 0.4 of its atom's shortest bond.", "A label such as Pt1 counts that element's sites, in the structure's order.", "The values with spin–orbit coupling rest on a further run, with no atom moved and the spins started along c. All the others leave it out.", "The polarisation is averaged over about 0.1 eV.", "Moments that are too large can reverse the polarisation's sign, as they do in iron.", "In our tests r²SCAN made most magnetic metals' net moments too large, a few by over half. A weak moment can be several times too large, and even a large one may not be real."], "caution": "Some of these results are doubtful; see the notes after them.", "values": {"magnetic_order": "ferromagnetic", "kind_of_order_is_decided_in_this_method": false, "net_moment_μB_per_formula_unit": 4.81, "magnetisation_T": 0.25, "site_moments_μB": {"Mn": 4.29, "Pt1": 0.15, "Pt3": 0.12, "Pt4": 0.1}, "spin_polarisation_at_fermi_level_percent": 10, "with_spin_orbit": {"sizes_of_spin_moments_μB": {"Mn": 4.28, "Pt": {"from": 0.02, "to": 0.15}}, "net_spin_moment_μB_per_formula_unit": 4.76}, "without_it_on_the_same_k_points": {"sizes_of_spin_moments_μB": {"Mn": 4.29, "Pt": {"from": 0.02, "to": 0.16}}, "net_spin_moment_μB_per_formula_unit": 4.76}, "list_of_orders": [{"order": "parallel spins", "energy_meV_per_magnetic_atom": 0}, {"order": "spins opposed in none of the Mn–Mn pairs at 4.10 Å and all at 13.81 Å", "energy_meV_per_magnetic_atom": 0.4}, {"order": "spins opposed in 1/4 of the Mn–Mn pairs at 4.10 Å and 1/4 at 13.81 Å", "energy_meV_per_magnetic_atom": 21}, {"order": "spins opposed in half of the Mn–Mn pairs at 4.10 Å and half at 13.81 Å", "energy_meV_per_magnetic_atom": 26}, {"order": "spins opposed in all of the Mn–Mn pairs at 4.10 Å and half at 13.81 Å", "energy_meV_per_magnetic_atom": 62}]}, "structure": {"cell": {"a": 4.1, "c": 26.996}, "sites": [["Sr", "4e", 0, 0, 0.1648], ["Mn", "2a", 0, 0, 0], ["Pt", "2b", 0, 0, 0.5], ["Pt", "4e", 0, 0, 0.2934], ["Pt", "4f", 0, 0.5, 0.0707], ["Pt", "4f", 0, 0.5, 0.5718], ["P", "2c", 0, 0.5, 0.25], ["P", "4e", 0, 0, 0.3804]], "relaxed_in": "r²SCAN", "starting_structure": "a guess, made by putting other elements into another crystal's structure, and relaxing or resizing it with learned potentials"}, "ground_state": {"method": "r²SCAN", "program": "dft", "energy_above_hull_meV_per_atom": 0}, "notes_on_the_results": {"notes": ["By their coarse meshes of k-points, the list's energies can be several meV off.", "The magnetic order is undecided, since the lowest states are too close to rank with confidence. One of them has opposed spins and no net moment, and the values are for another.", "This is the lowest state found from five collinear starts. The list's distances and energies, per Mn, are from rougher runs with fewer k-points, on the structure relaxed from parallel spins. With the full k-points, and relaxed only where that promised a gain, the best other state lies 0.1 meV per Mn higher."]}}